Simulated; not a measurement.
{"material": "amorphous Si₅₁La₄₁Al₈ oxynitride with 9% N", "family": "silicate, aluminate and oxynitride glasses", "design": {"Al": 8, "Mg": 0, "Sr": 0, "La": 41, "Y": 0, "Sc": 0, "Ta": 0, "Ti": 0, "nitrogen": 9}, "nominal_atomic_percent": {"Si": 19.03, "La": 15.3, "Al": 2.99, "O": 57.04, "N": 5.64}, "method": "One small cell of this glass, which a learned potential quenched from the melt. r²SCAN in the DFT code relaxed the atoms without spin, in a cell whose volume the potential had set, and HSE06 was run on the result. A gap lies between a cell's highest filled and lowest empty levels at Γ, so tail and defect states count. The formation energy is from the elements' crystals and O₂ and N₂ molecules, with no correction. The quench is many orders of magnitude faster than any real melt's, and the glass has no hydrogen or pores, so a deposited film may be denser or lighter. This composition may crystallise, unmix or lose nitrogen when it is really melted.", "check_against_measurements": "None of these values has been checked against measurements.", "atoms_in_the_cell": {"Al": 2, "La": 12, "N": 4, "O": 45, "Si": 15}, "shows_crystalline_order": false, "formation_energy_ev_per_atom": -3.119, "r2scan_gap_ev": 3.696, "hse06_gap_ev": 4.795, "relaxation": {"converged": true, "steps": 13, "energy_change_ev": -0.186, "largest_force_left_ev_per_angstrom": 0.04}, "structure_from_the_learned_potential": {"cubic_cell_side_angstrom": 10.416, "positions_angstrom": {"Al": [[9.297, 9.838, 10.063], [9.785, 7.26, 8.706]], "La": [[2.992, 7.722, 2.596], [4.372, 0.162, 5.977], [1.685, 7.881, 6.252], [9.406, 3.241, 9.533], [0.098, 4.986, 2.607], [7.234, 6.523, 0.571], [6.62, 3.395, 6.021], [4.147, 8.77, 9.291], [6.243, 2.269, 1.978], [1.441, 3.055, 6.105], [9.122, 0.154, 6.868], [6.669, 7.16, 6.977]], "N": [[2.976, 2.04, 7.817], [3.907, 10.125, 1.565], [5.441, 1.001, 8.451], [0.426, 10.032, 2.731]], "O": [[8.466, 8.44, 3.308], [0.129, 5.057, 5.038], [9.998, 6.838, 6.976], [9.438, 2.079, 5.405], [4.983, 3.743, 8.696], [5.929, 9.378, 3.452], [3.959, 2.098, 0.032], [8.074, 5.293, 6.167], [4.62, 5.501, 3.284], [5.41, 5.531, 5.817], [0.212, 9.598, 5.363], [4.209, 3.0, 2.521], [8.091, 0.586, 3.679], [8.087, 6.937, 8.97], [7.868, 2.168, 7.805], [2.593, 9.3, 4.373], [10.072, 8.993, 8.714], [6.604, 0.151, 1.24], [2.893, 5.045, 9.581], [2.643, 7.443, 0.331], [7.911, 10.403, 9.129], [1.808, 1.63, 1.514], [3.276, 4.108, 5.252], [0.456, 6.251, 9.675], [7.255, 2.407, 10.217], [5.339, 6.348, 9.177], [0.415, 7.333, 2.726], [9.913, 0.904, 0.438], [5.744, 1.617, 5.1], [0.436, 1.346, 8.14], [2.379, 9.895, 7.397], [1.761, 1.296, 4.684], [8.86, 4.788, 0.938], [2.516, 7.225, 8.256], [4.912, 4.839, 0.814], [3.158, 6.755, 4.884], [7.756, 3.209, 3.671], [10.14, 4.251, 7.524], [9.252, 8.612, 0.914], [4.959, 8.651, 7.169], [2.343, 0.196, 9.832], [9.992, 2.228, 2.736], [7.442, 9.219, 5.629], [5.511, 8.076, 1.153], [2.387, 5.069, 2.074]], "Si": [[5.496, 9.578, 1.816], [4.088, 5.431, 4.885], [0.328, 1.058, 1.824], [7.471, 9.518, 4.043], [1.257, 10.25, 4.284], [9.662, 5.326, 6.389], [1.954, 0.768, 8.299], [2.052, 6.46, 9.603], [3.907, 4.514, 2.157], [4.526, 5.023, 9.613], [6.995, 1.35, 8.98], [8.832, 2.04, 3.931], [4.319, 2.205, 8.82], [9.867, 8.608, 2.435], [3.07, 0.915, 0.759]]}}, "structure_relaxed_by_dft": {"cubic_cell_side_angstrom": 10.416, "positions_angstrom": {"Al": [[9.3, 9.852, 10.055], [9.74, 7.245, 8.751]], "La": [[2.994, 7.672, 2.581], [4.423, 0.131, 5.908], [1.607, 7.839, 6.237], [9.458, 3.296, 9.511], [0.013, 5.004, 2.654], [7.13, 6.465, 0.588], [6.378, 3.416, 6.121], [4.045, 8.721, 9.245], [6.322, 2.289, 2.018], [1.544, 3.053, 6.068], [9.143, 0.225, 6.858], [6.741, 7.224, 6.943]], "N": [[3.003, 1.999, 7.792], [3.865, 10.091, 1.551], [5.536, 1.116, 8.329], [0.437, 10.059, 2.738]], "O": [[8.472, 8.516, 3.315], [0.095, 5.057, 5.074], [9.924, 6.798, 7.017], [9.589, 2.054, 5.362], [4.944, 3.763, 8.682], [5.918, 9.451, 3.442], [4.016, 2.042, 0.006], [8.048, 5.143, 6.34], [4.577, 5.506, 3.246], [5.471, 5.757, 5.704], [0.23, 9.607, 5.369], [4.246, 2.968, 2.569], [8.08, 0.664, 3.64], [8.042, 6.943, 9.042], [7.966, 2.251, 7.813], [2.57, 9.213, 4.356], [10.048, 8.969, 8.71], [6.556, 0.176, 1.195], [2.817, 5.002, 9.569], [2.585, 7.376, 0.34], [7.94, 0.044, 9.111], [1.819, 1.664, 1.481], [3.555, 4.056, 5.378], [0.382, 6.184, 9.698], [7.302, 2.465, 10.218], [5.274, 6.334, 9.192], [0.388, 7.355, 2.742], [9.929, 0.911, 0.438], [5.791, 1.624, 5.089], [0.476, 1.312, 8.078], [2.423, 9.831, 7.412], [1.874, 1.25, 4.673], [8.822, 4.83, 0.988], [2.422, 7.168, 8.254], [4.834, 4.803, 0.806], [3.012, 6.643, 4.849], [7.825, 3.281, 3.713], [10.277, 4.22, 7.538], [9.263, 8.632, 0.91], [5.008, 8.632, 7.201], [2.337, 0.194, 9.82], [10.008, 2.271, 2.707], [7.43, 9.301, 5.608], [5.492, 8.068, 1.219], [2.328, 4.958, 2.096]], "Si": [[5.469, 9.599, 1.797], [4.115, 5.468, 4.874], [0.345, 1.08, 1.823], [7.462, 9.597, 4.024], [1.287, 10.23, 4.288], [9.644, 5.256, 6.447], [1.984, 0.731, 8.271], [1.975, 6.411, 9.609], [3.864, 4.448, 2.171], [4.447, 5.012, 9.613], [7.056, 1.429, 8.96], [8.872, 2.088, 3.945], [4.342, 2.197, 8.787], [9.865, 8.643, 2.429], [3.074, 0.906, 0.74]]}}, "run_times": ["a learned potential's quench at 7 K/ps in LAMMPS, 4 melts to a run, 4 runs (399 to 402 atoms): 3,292 to 3,603 s each on 4 vCPUs (AMD EPYC).", "a learned potential's quench of 6 small cells in LAMMPS (78 atoms): 180 s on 4 vCPUs (AMD EPYC).", "r²SCAN relaxation, 6 runs (78 to 83 atoms): 38 to 142 s each on 16 vCPUs (Intel Xeon).", "r²SCAN single point, 6 runs (78 to 83 atoms): 6 to 15 s each on 16 vCPUs (AMD EPYC, Intel Xeon).", "HSE06 single point, 6 runs (78 to 83 atoms): 23 to 36 s each on 16 vCPUs (Intel Xeon)."]}